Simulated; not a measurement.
{"series": "Diffusion of P along the Σ5 (210)[001] symmetric tilt boundary of metals", "what_changes": "the host", "about": "These values are gathered from the members' own records, and the series may have further members that aren't given here. A pair of members is compared in the methods that have both. The methods disagree on it if two put it in opposite orders, each by more than any stated margin, and it's otherwise too close to tell if one is within that margin. Signs are counted likewise. A percentage is null where the mean size is within the margin. Agreement between methods doesn't show that they're right.", "quantities": [{"quantity": "activation energy in the easiest direction, in eV", "methods_and_checks": [{"for": ["Al (fcc)", "Cu (fcc)", "Mo (bcc)", "Rh (fcc)", "W (bcc)", "Ir (fcc)"], "about": "r²SCAN forms and saddles in the DFT code, from a learned potential's search, with the other methods as single points on those structures, scaled to their own lattices. They're at 0 K, with one defect in a small periodic cell. Each activation energy counts from the lowest state in its own cell, so a boundary that binds the mover can have a higher one than the crystal and still carry more. H, B, C, N and O were made to travel only as interstitials. This sort missed its lab check, of activation energies in metals. Differences between guests in one metal were off by 0.41 eV, or 148% of their measured size. Differences between metals' self-diffusion were off by 0.50 eV, or 54% of their measured size. Most guests' measurements are of the triple product, which includes segregation, and were compared with the route's top over the guest in the perfect crystal. The median of three of our higher-energy boundaries stood for a polycrystal. Each was taken in its easiest direction, though a real polycrystal needs the harder ones too."}, {"for": ["Ni (fcc)"], "about": "Each activation energy counts from the lowest state in its own cell, so a boundary that binds the mover can have a higher one than the crystal and still carry more. H, B, C, N and O were made to travel only as interstitials. This sort missed its lab check, of activation energies in metals. Differences between guests in one metal were off by 0.41 eV, or 148% of their measured size. Differences between metals' self-diffusion were off by 0.50 eV, or 54% of their measured size. Most guests' measurements are of the triple product, which includes segregation, and were compared with the route's top over the guest in the perfect crystal. The median of three of our higher-energy boundaries stood for a polycrystal. Each was taken in its easiest direction, though a real polycrystal needs the harder ones too."}], "members": [{"member": "Al (fcc)", "r²SCAN": 0.23, "PBEsol": 0.29, "RPBE": 0.2}, {"member": "Ni (fcc)"}, {"member": "Cu (fcc)", "r²SCAN": 0.91, "PBEsol": 0.89, "RPBE": 0.79}, {"member": "Mo (bcc)", "note": "For P as an interstitial, or on a site beside an interstitial Mo atom, at the boundary: its highest hop along [001] moves 6 atoms at once, by 9.6 Å in all, in a cell only 7.0 Å wide, so its barrier may depend on that width.", "r²SCAN": 1.93, "PBEsol": 1.98, "RPBE": 1.81}, {"member": "Rh (fcc)", "r²SCAN": 1.35, "PBEsol": 1.52, "RPBE": 1.29}, {"member": "W (bcc)", "r²SCAN": 2.19, "PBEsol": 2.17, "RPBE": 2.01}, {"member": "Ir (fcc)", "r²SCAN": 1.74, "PBEsol": 1.79, "RPBE": 1.55}]}, {"quantity": "segregation energy of the lowest state, in eV (negative where it's bound)", "methods_and_checks": [{"for": ["Al (fcc)", "Cu (fcc)", "Mo (bcc)", "Rh (fcc)", "W (bcc)", "Ir (fcc)"], "about": "r²SCAN forms and saddles in the DFT code, from a learned potential's search, with the other methods as single points on those structures, scaled to their own lattices. They're at 0 K, with one defect in a small periodic cell. Each activation energy counts from the lowest state in its own cell, so a boundary that binds the mover can have a higher one than the crystal and still carry more. H, B, C, N and O were made to travel only as interstitials. This sort missed its lab check, of activation energies in metals. Differences between guests in one metal were off by 0.41 eV, or 148% of their measured size. Differences between metals' self-diffusion were off by 0.50 eV, or 54% of their measured size. Most guests' measurements are of the triple product, which includes segregation, and were compared with the route's top over the guest in the perfect crystal. The median of three of our higher-energy boundaries stood for a polycrystal. Each was taken in its easiest direction, though a real polycrystal needs the harder ones too."}, {"for": ["Ni (fcc)"], "about": "Each activation energy counts from the lowest state in its own cell, so a boundary that binds the mover can have a higher one than the crystal and still carry more. H, B, C, N and O were made to travel only as interstitials. This sort missed its lab check, of activation energies in metals. Differences between guests in one metal were off by 0.41 eV, or 148% of their measured size. Differences between metals' self-diffusion were off by 0.50 eV, or 54% of their measured size. Most guests' measurements are of the triple product, which includes segregation, and were compared with the route's top over the guest in the perfect crystal. The median of three of our higher-energy boundaries stood for a polycrystal. Each was taken in its easiest direction, though a real polycrystal needs the harder ones too."}], "members": [{"member": "Al (fcc)", "r²SCAN": -0.74, "PBEsol": -0.65, "RPBE": -0.62}, {"member": "Ni (fcc)"}, {"member": "Cu (fcc)", "r²SCAN": -0.9, "PBEsol": -0.85, "RPBE": -0.79}, {"member": "Mo (bcc)", "note": "For P as an interstitial, or on a site beside an interstitial Mo atom, at the boundary: its highest hop along [001] moves 6 atoms at once, by 9.6 Å in all, in a cell only 7.0 Å wide, so its barrier may depend on that width.", "r²SCAN": -2.46, "PBEsol": -2.29, "RPBE": -2.33}, {"member": "Rh (fcc)", "r²SCAN": -1.89, "PBEsol": -1.89, "RPBE": -1.85}, {"member": "W (bcc)", "r²SCAN": -3.53, "PBEsol": -3.16, "RPBE": -3.2}, {"member": "Ir (fcc)", "r²SCAN": -2.17, "PBEsol": -2.1, "RPBE": -1.96}]}, {"quantity": "activation energy in the easiest direction less the perfect crystal's, in eV", "methods_and_checks": [{"for": ["Al (fcc)", "Cu (fcc)", "Mo (bcc)", "Rh (fcc)", "W (bcc)", "Ir (fcc)"], "about": "r²SCAN forms and saddles in the DFT code, from a learned potential's search, with the other methods as single points on those structures, scaled to their own lattices. They're at 0 K, with one defect in a small periodic cell. Each activation energy counts from the lowest state in its own cell, so a boundary that binds the mover can have a higher one than the crystal and still carry more. H, B, C, N and O were made to travel only as interstitials. This sort missed its lab check, of activation energies in metals. Differences between guests in one metal were off by 0.41 eV, or 148% of their measured size. Differences between metals' self-diffusion were off by 0.50 eV, or 54% of their measured size. Most guests' measurements are of the triple product, which includes segregation, and were compared with the route's top over the guest in the perfect crystal. The median of three of our higher-energy boundaries stood for a polycrystal. Each was taken in its easiest direction, though a real polycrystal needs the harder ones too."}, {"for": ["Ni (fcc)"], "about": "Each activation energy counts from the lowest state in its own cell, so a boundary that binds the mover can have a higher one than the crystal and still carry more. H, B, C, N and O were made to travel only as interstitials. This sort missed its lab check, of activation energies in metals. Differences between guests in one metal were off by 0.41 eV, or 148% of their measured size. Differences between metals' self-diffusion were off by 0.50 eV, or 54% of their measured size. Most guests' measurements are of the triple product, which includes segregation, and were compared with the route's top over the guest in the perfect crystal. The median of three of our higher-energy boundaries stood for a polycrystal. Each was taken in its easiest direction, though a real polycrystal needs the harder ones too."}], "members": [{"member": "Al (fcc)", "r²SCAN": -1.0, "PBEsol": -0.86, "RPBE": -0.81}, {"member": "Ni (fcc)"}, {"member": "Cu (fcc)", "r²SCAN": -0.6, "PBEsol": -0.75, "RPBE": -0.5}, {"member": "Mo (bcc)", "note": "For P as an interstitial, or on a site beside an interstitial Mo atom, at the boundary: its highest hop along [001] moves 6 atoms at once, by 9.6 Å in all, in a cell only 7.0 Å wide, so its barrier may depend on that width.", "r²SCAN": -2.11, "PBEsol": -1.92, "RPBE": -1.81}, {"member": "Rh (fcc)", "r²SCAN": -0.72, "PBEsol": -0.99, "RPBE": -0.61}, {"member": "W (bcc)", "r²SCAN": -2.71, "PBEsol": -2.68, "RPBE": -2.55}, {"member": "Ir (fcc)", "r²SCAN": -0.39, "PBEsol": -0.8, "RPBE": -0.51}]}, {"quantity": "activation energy of that mover's dilute flux in the easiest direction less the perfect crystal's, in eV (with the segregation energy counted)", "methods_and_checks": [{"for": ["Al (fcc)", "Cu (fcc)", "Mo (bcc)", "Rh (fcc)", "W (bcc)", "Ir (fcc)"], "about": "r²SCAN forms and saddles in the DFT code, from a learned potential's search, with the other methods as single points on those structures, scaled to their own lattices. They're at 0 K, with one defect in a small periodic cell. Each activation energy counts from the lowest state in its own cell, so a boundary that binds the mover can have a higher one than the crystal and still carry more. H, B, C, N and O were made to travel only as interstitials. This sort missed its lab check, of activation energies in metals. Differences between guests in one metal were off by 0.41 eV, or 148% of their measured size. Differences between metals' self-diffusion were off by 0.50 eV, or 54% of their measured size. Most guests' measurements are of the triple product, which includes segregation, and were compared with the route's top over the guest in the perfect crystal. The median of three of our higher-energy boundaries stood for a polycrystal. Each was taken in its easiest direction, though a real polycrystal needs the harder ones too."}, {"for": ["Ni (fcc)"], "about": "Each activation energy counts from the lowest state in its own cell, so a boundary that binds the mover can have a higher one than the crystal and still carry more. H, B, C, N and O were made to travel only as interstitials. This sort missed its lab check, of activation energies in metals. Differences between guests in one metal were off by 0.41 eV, or 148% of their measured size. Differences between metals' self-diffusion were off by 0.50 eV, or 54% of their measured size. Most guests' measurements are of the triple product, which includes segregation, and were compared with the route's top over the guest in the perfect crystal. The median of three of our higher-energy boundaries stood for a polycrystal. Each was taken in its easiest direction, though a real polycrystal needs the harder ones too."}], "members": [{"member": "Al (fcc)", "r²SCAN": -1.74, "PBEsol": -1.52, "RPBE": -1.44}, {"member": "Ni (fcc)"}, {"member": "Cu (fcc)", "r²SCAN": -1.5, "PBEsol": -1.6, "RPBE": -1.3}, {"member": "Mo (bcc)", "note": "For P as an interstitial, or on a site beside an interstitial Mo atom, at the boundary: its highest hop along [001] moves 6 atoms at once, by 9.6 Å in all, in a cell only 7.0 Å wide, so its barrier may depend on that width.", "r²SCAN": -4.58, "PBEsol": -4.21, "RPBE": -4.14}, {"member": "Rh (fcc)", "r²SCAN": -2.61, "PBEsol": -2.87, "RPBE": -2.45}, {"member": "W (bcc)", "r²SCAN": -6.24, "PBEsol": -5.84, "RPBE": -5.75}, {"member": "Ir (fcc)", "r²SCAN": -2.56, "PBEsol": -2.91, "RPBE": -2.47}]}]}